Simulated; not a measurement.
{"formula": "Fr2SnAt2Cl2", "space_group": "I4/mmm", "property": "relaxed structure and formation energy", "method": {"name": "r²SCAN+rVV10", "program": "our DFT code", "known_error": "On compounds with a large volume per atom in our tests, it missed measured formation enthalpies by 0.06 eV per atom and volumes by 1.7% on average."}, "notes": ["A learned potential took the relaxation's first steps, and DFT finished it. No distortion of lower symmetry was looked for, except any that an order of spins or orbitals brings, so the crystal may be unstable against one.", "The values with spin–orbit coupling rest on a further run, with no atom moved. All the others leave it out. In our tests on six compounds, our DFT code and VASP differed by 0.01 eV per atom on average in the coupling's effect on the formation energy.", "The hull is built from a list of measured and predicted phases of these elements, in the same method. Most of those were relaxed by a learned potential and then loosely by DFT, which in a few left the potential's cell as it was.", "Our list of phases has no other structure of this formula, so none was compared.", "Nearly all the compounds of At and Fr from which the hull is built are copies of like elements' compounds, so a missing competing phase is likelier than usual.", "Spin–orbit coupling, left out unless a result names it, is strong in At. In our r²SCAN tests it raised four astatides' formation energies by 0.2 eV per At atom, lowered KAtF₄'s by as much, and narrowed the astatides' gaps by up to 0.9 eV.", "Astatine and francium have no stable isotopes, so this crystal is radioactive.", "The gap in r²SCAN+rVV10 is typically 20 to 30% too narrow, by our tests.", "With spin–orbit coupling a gap in r²SCAN+rVV10 is usually too narrow, so it needn't be nearer the real one than the gap without."], "values": {"formation_energy_eV_per_atom": -1.469, "energy_above_hull_meV_per_atom": 0, "band_gap_eV": 1.68, "gap_is_direct": true, "least_direct_gap_eV": 1.68, "density_g_per_cm3": 5.73, "volume_Å3_per_atom": 43.67, "magnetic_order": "none", "formation_energy_with_spin_orbit_eV_per_atom": -1.414, "band_gap_with_spin_orbit_eV": 1.35, "least_direct_gap_with_spin_orbit_eV": 1.35, "dimensions_of_bonding": 3, "is_polar": false, "nearest_neighbours_Å": {"Sn–Cl": 2.81, "Sn–At": 3.24, "Fr–Cl": 3.72}, "neighbours": {"Fr": "4 Cl at 3.72 Å and 5 At (1 at 3.97 and 4 at 4.06 Å)", "Sn": "4 Cl at 2.81 Å and 2 At at 3.24 Å [SnCl₄At₂ octahedron]", "At": "1 Sn at 3.24 Å and 5 Fr (1 at 3.97 and 4 at 4.06 Å)", "Cl": "2 Sn at 2.81 Å (180° apart) and 4 Fr at 3.72 Å"}, "lowest_mixture_of_other_formulas": [{"formula": "FrSnAt3", "space_group": "Pnma", "share_of_atoms": 0.476, "formation_energy_eV_per_atom": -0.867, "structure_is_by_analogy": true}, {"formula": "FrCl", "space_group": "Pm-3m", "share_of_atoms": 0.286, "formation_energy_eV_per_atom": -2.266, "structure_is_by_analogy": true}, {"formula": "FrSnCl3", "space_group": "P2_1/c", "share_of_atoms": 0.238, "formation_energy_eV_per_atom": -1.695, "structure_is_by_analogy": true}], "energy_above_that_mixture_meV_per_atom": -5}, "structure": {"cell": {"a": 5.63, "c": 19.291}, "sites": [["Fr", "4e", 0, 0, 0.3742], ["Sn", "2a", 0, 0, 0], ["At", "4e", 0, 0, 0.1682], ["Cl", "4c", 0, 0.5, 0]], "relaxed_in": "r²SCAN+rVV10", "before_relaxation": {"source": "a guess, made by putting other elements into another crystal's structure, with its cell estimated from like compounds, by learned potentials and a fit to DFT's volumes", "space_group": "I4/mmm", "cell": {"a": 5.71, "c": 19.571}, "sites": [["Fr", "4e", 0, 0, 0.3813], ["Sn", "2a", 0, 0, 0], ["At", "4e", 0, 0, 0.1687], ["Cl", "4c", 0, 0.5, 0]]}}, "notes_on_the_results": {"notes": ["Through its 4 Cl, Sn shares corners with 4 Sn (Sn–Cl–Sn 180°). That count leaves out Fr and At.", "The formation energy is relative to bcc Fr (a calculated form, as the solid has never been made), grey Sn, solid At₂ (a calculated form, as the solid has never been made) and Cl₂ molecules.", "The relaxed crystal is itself among the listed phases, one built by analogy with a form of Cs₂SnI₂Cl₂.", "No moments survive from a start with parallel spins.", "The band gap is direct, at the zone-boundary point k = (0.5, 0.5, 0). Here k is in the reciprocal axes of the conventional cell."]}, "run_times": {"relaxation_and_ground_state": ["The learned potential PET-MAD, first guess at the structure, which DFT may not use (7 atoms): 12 s on 4 vCPUs (AMD EPYC).", "Our DFT code, r²SCAN+rVV10 single point, 2 runs (7 atoms): 19 s (25 k-points) and 53 s (32 k-points, spin-polarised) on 4 vCPUs (Intel Xeon).", "Our DFT code, r²SCAN+rVV10 relaxation (7 atoms, 32 k-points, 14 steps): 4.5 min on 4 vCPUs (Intel Xeon).", "Our DFT code, r²SCAN+rVV10 relaxation (7 atoms, 147 k-points, 9 steps): 64 s on 16 vCPUs (Intel Xeon).", "Our DFT code, r²SCAN+rVV10 single point with band energies, 2 runs (7 atoms, 32 k-points): 24 s (bands at 16 k-points) and 44 s (bands at 51 k-points) on 4 vCPUs (Intel Xeon).", "Our DFT code, r²SCAN+rVV10+SOC single point with band energies, 2 runs (7 atoms, 25 k-points): 31 s (bands at 8 k-points) and 1.9 min (with a search for the band edges over many further k-points) on 16 vCPUs (Intel Xeon).", "Together these used 83 vCPU-minutes."]}}